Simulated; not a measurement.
{"material": "Pnma TiSi(001) on F-43m CdSe(110)", "family": "metals on semiconductors and insulators", "design": {"substrate": "CdSe F-43m", "film": "TiSi", "fit": 1}, "method": "One abrupt interface between two stoichiometric slabs in vacuum, at 0 K, with the film strained to the substrate. Indices are on the axes of each space group's standard setting. Each crystal was relaxed beforehand in r²SCAN+rVV10 in VASP. The learned potential PET-MAD ranked its faces and endings, and with D3 chose the arrangement, and but for magnetic metals and some other magnets set the film's thinning and inner displacements and each slab's far face, which DFT holds as they are. r²SCAN+rVV10 in our DFT code (PAW, 480 eV, dipole correction) relaxed up to 6 Å on each side of the interface, and the same atoms of each slab alone, for up to three pairs of endings. The values are those of the pair with the highest work of separation less the cost of its two cuts, which is the potential's less what the bare slabs gain in DFT. Band edges are those of the unstrained bulk crystals in HSE06, plus any spin–orbit shift from r²SCAN in VASP, lined up by the atoms' potentials in each slab's middle, and followed to the interface along any field there.", "check_against_measurements": {"summary": "The barriers were compared with published measurements on 249 pairs, whatever face was measured and with a pair's two barriers related by its measured gap, and were 0.45 eV off for electrons and 0.53 for holes (root mean square), with the largest misses on wide gaps. Their differences between two substrates under one metal beat predicting none, though for electrons only narrowly without the gaps of over 5 eV, but those between two metals on one substrate didn't: they were 0.44 eV off against 0.38, though 70% of those measured at 0.2 eV or more had the right sign. The works were compared with those of 62 pairs, mostly from liquid drops on ceramics or glass and then raised by 28% (the median by which the solid metals' calculated surface energies exceed their liquids' measured surface tensions), and were 0.76 J/m² too high on average, most of all on nitrides, SiC and diamond, and their differences were worse than predicting none (1.04 against 0.54 J/m²). The dipole is unchecked. Where two metals' barriers were calculated to differ by 0.65 eV or more, the measured difference was typically a third of that, so a ranking of metals is the calculation's, and may not hold in real contacts. The 25 electron barriers that were calculated at 0.6 eV or less, with 1.5 eV or more for holes, were 0.5 eV too low on average. About a fifth of the library was added after this comparison: most of its magnets, ordered alloys and semimetals, every crystal of over 24 atoms, and those with Pr, Nd or a noble gas. Eleven electron barriers with those metals, seven of them Cr's, were then 0.77 eV off, or 0.43 without Cr on BN, which was 2.2 eV too low. Three more were stopped unfinished.", "properties": {"electron barrier": {"bar": "missed, with an error in a change of substrate of 0.63 eV, against a bar of 0.40 and 1.31 for predicting no change", "least_change_taken_as_resolved": "0.65 eV"}, "hole barrier": {"bar": "missed, with an error in a change of substrate of 0.80 eV, against a bar of 0.40 and 1.71 for predicting no change", "least_change_taken_as_resolved": "0.8 eV"}}, "failed": {"a barrier's change between two metals on one substrate": "an error of 0.44 eV, against a bar of 0.40 and 0.38 for predicting no change", "work of separation": "an error in a change of 1.04 J/m², against a bar of 0.45 and 0.54 for predicting no change"}}, "known_limit": "Against measurements of liquid metals on crystals with a gap, this method's works of separation did worse than predicting no change. They are those of ideal, clean faces, and can be many times the measured ones, above all on diamond, SiC and nitrides. Our DFT code often warns that a k-mesh, which is shifted off Γ, lacks the crystal's symmetry. For 107 bulk crystals with that warning, the HSE06 gaps were within 0.1 eV of VASP's. Its effect on the slabs is untested.", "warnings": ["Nothing tests how far the two crystals would react in time, or whether this interface could be grown. Other faces, endings or oxygen contents can give very different values."], "caution": "Some of these results are doubtful; see the notes after them.", "substrate": {"formula": "CdSe", "space_group": "F-43m", "lattice_lengths_A": [6.111, 6.111, 6.111], "face": "(110)", "cells_in_the_ending": 1, "outer_planes_before_relaxing": "CdSe, CdSe at 2.2 Å", "on_the_relaxed_bare_face": "each element's outermost atom lies at a depth of 0.0 Å for Se and 0.7 Å for Cd", "hse06_gap_eV": 1.39, "r2scan_rvv10_gap_without_spin_orbit_coupling_eV": 1.01, "spin_orbit_coupling_included": true, "bare_ionisation_energy_eV": 6.18, "bare_electron_affinity_eV": 4.79}, "film": {"formula": "TiSi", "space_group": "Pnma", "lattice_lengths_A": [6.5, 3.627, 4.988], "face": "(001)", "cells_in_the_ending": 1, "outer_planes_before_relaxing": "TiSi, TiSi at 1.2 Å, TiSi at 2.5 Å", "on_the_relaxed_bare_face": "each element's outermost atom lies at a depth of 0.0 Å for Si and 0.1 Å for Ti", "note": "The lattice lengths are the unstrained crystal's, and the bare levels the strained film's.", "bare_work_function_eV": 3.96}, "fit": "6 cells of TiSi(001) on 5 of CdSe(110), with [010] along [1-11], in 132.0 Å² and 230 atoms; the film is strained by −2.7% and −4.0% in the plane and +1.5% along its normal", "values": {"electron_barrier_eV": -0.21, "hole_barrier_eV": 1.6, "work_of_separation_J_per_m2": 1.06, "shortest_distance_across_A": 2.45, "interface_dipole_eV": -0.63}, "standard_errors": {"electron_barrier_eV": 0.21, "hole_barrier_eV": 0.21, "interface_dipole_eV": 0.21}, "definitions": {"electron_barrier_eV": "The substrate's conduction edge less the Fermi level.", "hole_barrier_eV": "The Fermi level less the substrate's valence edge.", "work_of_separation_J_per_m2": "The energy to part the interface into two relaxed slabs, with the film still strained.", "shortest_distance_across_A": "The shortest distance between an atom of the substrate and one of the film.", "interface_dipole_eV": "How far joining raises the film's levels against the substrate's, from where a common vacuum level puts them.", "standard_errors": "Rough allowances for tied endings, a field in a slab, charge in r²SCAN's bands or a semimetal's gap on the k-mesh. They aren't statistical, and leave out the method's own error."}, "search": ["the learned potential PET-MAD, with D3's dispersion, relaxed 32 placings, and has a work of separation of 1.21 J/m² for this one", "CdSe ends, before relaxing and in one cell of its face, in CdSe, CdSe at 2.2 Å", "TiSi ends, before relaxing and in one cell of its face, in TiSi, TiSi at 1.2 Å, TiSi at 2.5 Å"], "other_endings": [], "bonding": "shortest distance across 2.45 Å (Si–Se, the film's atom first); contacts within 1.17 times their covalent radii and 0.7 Å of both atoms' shortest: Si–Se 1.5 per nm² at 2.45 Å, Ti–Se 6.1 per nm² at 2.51–3.08 Å, Si–Cd 5.3 per nm² at 2.63–2.92 Å, Ti–Cd 6.1 per nm² at 2.77–3.07 Å", "structure": {"cell_A": [[-8.642, 6.111, 0.0], [-4.321, -12.222, 0.0], [0.0, 0.0, 48.0]], "symbols": "Cd Se Cd Se Cd Se Cd Se Cd Se Cd Se Cd Se Cd Se Cd Se Cd Se Cd Se Cd Se Cd Se Cd Se Cd Se Cd Se Cd Se Cd Se Cd Se Cd Se Cd Se Cd Se Cd Se Cd Se Cd Se Cd Se Cd Se Cd Se Cd Se Cd Se Cd Se Cd Se Cd Se Cd Se Cd Se Cd Se Cd Se Cd Se Cd Se Cd Se Cd Se Cd Se Cd Se Cd Se Cd Se Cd Se Cd Se Cd Se Cd Se Cd Se Cd Se Cd Se Cd Se Cd Se Cd Se Ti Si Si Ti Ti Si Si Ti Ti Si Si Ti Ti Si Si Ti Ti Si Si Ti Ti Si Si Ti Ti Si Si Ti Ti Si Si Ti Ti Si Si Ti Ti Si Si Ti Ti Si Si Ti Ti Si Si Ti Ti Si Si Ti Ti Si Si Ti Ti Si Si Ti Ti Si Si Ti Ti Si Si Ti Ti Si Si Ti Ti Si Si Ti Ti Si Si Ti Ti Si Si Ti Ti Si Si Ti Ti Si Si Ti Ti Si Si Ti Ti Si Si Ti Ti Si Si Ti Ti Si Si Ti Ti Si Si Ti Ti Si Si Ti Ti Si Si Ti", "substrate_atoms": 110, "positions_from_the_learned_potential_A": [[-8.64, -5.63, 7.28], [-6.48, -4.42, 6.55], [-6.48, -3.04, 8.77], [-8.64, -1.51, 8.94], [-8.64, -6.07, 11.1], [-6.48, -4.54, 11.01], [-6.48, -3.06, 13.2], [-8.64, -1.53, 13.2], [-8.64, -6.11, 15.36], [-6.48, -4.58, 15.36], [-6.48, -3.06, 17.53], [-8.64, -1.53, 17.53], [-8.64, -6.11, 19.69], [-6.48, -4.58, 19.69], [-6.48, -3.06, 21.85], [-8.64, -1.53, 21.85], [-8.64, -6.03, 23.94], [-6.49, -4.51, 24.02], [-6.39, -2.94, 26.14], [-8.48, -1.33, 26.15], [-8.6, -5.74, 28.57], [-6.13, -4.76, 28.09], [-8.64, 0.48, 7.28], [-6.48, 1.69, 6.55], [-6.48, 3.07, 8.77], [-8.64, 4.6, 8.94], [-8.64, 0.04, 11.1], [-6.48, 1.57, 11.01], [-6.48, 3.06, 13.2], [-8.64, 4.58, 13.2], [-8.64, -0.0, 15.36], [-6.48, 1.53, 15.36], [-6.48, 3.06, 17.53], [-8.64, 4.58, 17.53], [-8.64, -0.0, 19.69], [-6.48, 1.53, 19.69], [-6.48, 3.06, 21.85], [-8.64, 4.58, 21.85], [-8.66, 0.06, 23.92], [-6.38, 1.39, 23.87], [-6.25, 3.17, 25.69], [-8.73, 4.23, 25.82], [-8.11, 0.38, 28.16], [-6.09, 2.07, 28.11], [-4.32, -5.63, 7.28], [-2.15, -4.42, 6.55], [-2.16, -3.04, 8.77], [-4.32, -1.51, 8.94], [-4.32, -6.07, 11.1], [-2.16, -4.54, 11.01], [-2.16, -3.06, 13.2], [-4.32, -1.53, 13.2], [-4.32, -6.11, 15.36], [-2.16, -4.58, 15.36], [-2.16, -3.06, 17.53], [-4.32, -1.53, 17.53], [-4.32, -6.11, 19.69], [-2.16, -4.58, 19.69], [-2.16, -3.06, 21.85], [-4.32, -1.53, 21.85], [-4.42, -6.12, 24.0], [-2.24, -4.64, 24.01], [-2.28, -3.39, 26.35], [-4.17, -1.52, 26.36], [-5.21, -7.52, 28.71], [-2.42, -5.54, 28.08], [-4.32, 0.48, 7.28], [-6.48, -10.53, 6.55], [-6.48, -9.15, 8.77], [-8.64, -7.62, 8.94], [-4.32, 0.04, 11.1], [-6.48, -10.65, 11.01], [-6.48, -9.17, 13.2], [-8.64, -7.64, 13.2], [-4.32, -0.0, 15.36], [-2.16, 1.53, 15.36], [-6.48, -9.17, 17.53], [-8.64, -7.64, 17.53], [-4.32, 0.0, 19.69], [-2.16, 1.53, 19.69], [-6.48, -9.17, 21.85], [-8.64, -7.64, 21.85], [-4.24, -0.17, 24.07], [-2.2, 1.49, 24.01], [-6.68, -9.08, 25.99], [-8.64, -7.34, 26.26], [-4.65, -0.47, 28.73], [-1.64, 1.03, 28.3], [-4.32, -11.74, 7.28], [-10.8, -4.42, 6.55], [-10.8, -3.04, 8.77], [-4.32, -7.62, 8.94], [-4.32, -12.18, 11.1], [-10.8, -4.54, 11.01], [-10.8, -3.06, 13.2], [-4.32, -7.64, 13.2], [0.0, 0.0, 15.36], [-10.8, -4.58, 15.36], [-10.8, -3.06, 17.53], [-4.32, -7.64, 17.53], [-8.64, 6.11, 19.69], [-10.8, -4.58, 19.69], [-10.8, -3.06, 21.85], [-4.32, -7.64, 21.85], [-12.93, -6.04, 23.98], [-10.8, -4.49, 24.12], [-10.77, -2.8, 26.16], [-4.47, -7.7, 26.17], [-7.77, 4.58, 28.14], [-10.34, -3.38, 28.7], [-5.64, -7.88, 41.35], [-3.23, -7.52, 41.45], [-5.1, -10.17, 40.48], [-3.23, 1.63, 40.2], [-3.74, -8.25, 38.96], [-6.2, -8.68, 38.91], [-3.67, 1.01, 37.79], [-5.54, -10.79, 37.73], [-5.74, -8.03, 36.45], [-3.29, -7.61, 36.37], [-5.09, -10.16, 35.29], [-3.22, 1.65, 35.22], [-3.74, -8.24, 33.91], [-6.19, -8.68, 33.85], [-3.67, 1.01, 32.8], [-5.53, -10.78, 32.62], [-5.76, -8.03, 31.42], [-3.3, -7.56, 31.25], [-5.01, -9.98, 30.13], [-3.21, 1.73, 30.25], [-4.92, -0.75, 41.35], [-2.5, -0.39, 41.45], [-4.38, -3.04, 40.48], [-6.83, -3.46, 40.2], [-3.02, -1.12, 38.96], [-5.48, -1.55, 38.91], [-7.27, -4.08, 37.79], [-4.82, -3.66, 37.73], [-5.02, -0.9, 36.45], [-2.56, -0.48, 36.37], [-4.37, -3.03, 35.29], [-6.82, -3.44, 35.22], [-3.01, -1.12, 33.94], [-5.47, -1.53, 33.88], [-7.27, -4.1, 32.81], [-4.82, -3.66, 32.72], [-5.04, -0.91, 31.49], [-2.6, -0.5, 31.31], [-4.3, -2.89, 30.27], [-6.72, -3.48, 30.19], [-11.4, -3.8, 41.35], [-8.99, -3.45, 41.45], [-10.86, -6.1, 40.48], [-0.35, -0.4, 40.2], [-9.5, -4.17, 38.96], [-11.96, -4.6, 38.91], [-0.79, -1.03, 37.79], [-11.3, -6.72, 37.73], [-11.5, -3.95, 36.45], [-9.05, -3.54, 36.37], [-10.85, -6.08, 35.29], [-0.34, -0.38, 35.21], [-9.5, -4.17, 33.94], [-11.95, -4.59, 33.81], [-0.79, -1.04, 32.77], [-11.3, -6.73, 32.68], [-11.46, -3.95, 31.28], [-9.0, -3.57, 31.32], [-10.82, -6.09, 30.2], [-0.33, -0.24, 30.31], [-2.04, -2.78, 41.35], [-8.27, 3.68, 41.45], [-10.14, 1.03, 40.48], [-3.95, -5.5, 40.2], [-8.78, 2.96, 38.96], [-2.6, -3.58, 38.91], [-4.39, -6.12, 37.79], [-10.58, 0.41, 37.73], [-2.14, -2.93, 36.45], [-8.33, 3.59, 36.37], [-10.13, 1.05, 35.29], [-3.94, -5.49, 35.21], [-8.79, 2.95, 33.93], [-2.6, -3.58, 33.88], [-4.39, -6.11, 32.76], [-10.57, 0.42, 32.64], [-2.18, -2.92, 31.51], [-8.37, 3.56, 31.17], [-10.06, 1.26, 30.18], [-3.96, -5.27, 30.17], [-8.52, -5.84, 41.35], [-6.11, -5.48, 41.45], [-7.98, -8.14, 40.48], [-6.11, 3.67, 40.2], [-6.62, -6.21, 38.96], [-9.08, -6.64, 38.91], [-6.55, 3.05, 37.79], [-8.42, -8.76, 37.73], [-8.62, -5.99, 36.45], [-6.17, -5.57, 36.37], [-7.97, -8.12, 35.29], [-6.1, 3.68, 35.2], [-6.61, -6.22, 33.95], [-9.08, -6.63, 33.88], [-6.59, 3.03, 32.74], [-8.43, -8.75, 32.69], [-8.65, -6.04, 31.5], [-6.21, -5.61, 31.34], [-7.9, -8.04, 30.18], [-6.01, 3.67, 30.21], [-7.8, 1.29, 41.35], [-5.39, 1.65, 41.45], [-7.26, -1.01, 40.48], [-9.71, -1.42, 40.2], [-5.9, 0.92, 38.96], [-8.36, 0.49, 38.91], [-10.16, -2.05, 37.79], [-7.7, -1.63, 37.73], [-7.9, 1.14, 36.45], [-5.45, 1.56, 36.37], [-7.25, -0.99, 35.29], [-9.71, -1.41, 35.19], [-5.9, 0.92, 33.95], [-8.36, 0.5, 33.86], [-10.16, -2.06, 32.71], [-7.7, -1.64, 32.71], [-7.92, 1.07, 31.43], [-5.47, 1.52, 31.34], [-7.18, -1.04, 30.22], [-9.66, -1.39, 30.18]], "relaxed_positions_A": [[-8.64, -5.63, 7.28], [-6.48, -4.42, 6.55], [-6.48, -3.04, 8.77], [-8.64, -1.51, 8.94], [-8.64, -6.07, 11.1], [-6.48, -4.54, 11.01], [-6.48, -3.06, 13.2], [-8.64, -1.53, 13.2], [-8.64, -6.11, 15.36], [-6.48, -4.58, 15.36], [-6.48, -3.06, 17.53], [-8.64, -1.53, 17.53], [-8.64, -6.11, 19.69], [-6.48, -4.58, 19.69], [-6.48, -3.06, 21.85], [-8.64, -1.53, 21.85], [-8.62, -6.05, 23.97], [-6.48, -4.52, 24.0], [-6.39, -2.96, 26.13], [-8.47, -1.35, 26.13], [-8.6, -5.84, 28.56], [-6.15, -4.74, 28.11], [-8.64, 0.48, 7.28], [-6.48, 1.69, 6.55], [-6.48, 3.07, 8.77], [-8.64, 4.6, 8.94], [-8.64, 0.04, 11.1], [-6.48, 1.57, 11.01], [-6.48, 3.06, 13.2], [-8.64, 4.58, 13.2], [-8.64, 0.0, 15.36], [-6.48, 1.53, 15.36], [-6.48, 3.06, 17.53], [-8.64, 4.58, 17.53], [-8.64, 0.0, 19.69], [-6.48, 1.53, 19.69], [-6.48, 3.06, 21.85], [-8.64, 4.58, 21.85], [-8.66, 0.06, 23.94], [-6.37, 1.38, 23.85], [-6.27, 3.19, 25.68], [-8.72, 4.26, 25.78], [-8.15, 0.36, 28.2], [-6.2, 2.13, 28.12], [-4.32, -5.63, 7.28], [-2.15, -4.42, 6.55], [-2.16, -3.04, 8.77], [-4.32, -1.51, 8.94], [-4.32, -6.07, 11.1], [-2.16, -4.54, 11.01], [-2.16, -3.06, 13.2], [-4.32, -1.53, 13.2], [-4.32, -6.11, 15.36], [-2.16, -4.58, 15.36], [-2.16, -3.06, 17.53], [-4.32, -1.53, 17.53], [-4.32, -6.11, 19.69], [-2.16, -4.58, 19.69], [-2.16, -3.06, 21.85], [-4.32, -1.53, 21.85], [-4.42, -6.14, 24.02], [-2.24, -4.64, 23.98], [-2.26, -3.37, 26.33], [-4.17, -1.53, 26.33], [-5.16, -7.51, 28.72], [-2.38, -5.5, 28.03], [-4.32, 0.48, 7.28], [-6.48, -10.53, 6.55], [-6.48, -9.15, 8.77], [-8.64, -7.62, 8.94], [-4.32, 0.04, 11.1], [-6.48, -10.65, 11.01], [-6.48, -9.17, 13.2], [-8.64, -7.64, 13.2], [-4.32, 0.0, 15.36], [-2.16, 1.53, 15.36], [-6.48, -9.17, 17.53], [-8.64, -7.64, 17.53], [-4.32, 0.0, 19.69], [-2.16, 1.53, 19.69], [-6.48, -9.17, 21.85], [-8.64, -7.64, 21.85], [-4.24, -0.17, 24.08], [-2.2, 1.49, 23.99], [-6.62, -9.25, 26.14], [-8.58, -7.42, 26.23], [-4.65, -0.47, 28.73], [-1.67, 1.03, 28.26], [-4.32, -11.74, 7.28], [-10.8, -4.42, 6.55], [-10.8, -3.04, 8.77], [-4.32, -7.62, 8.94], [-4.32, -12.18, 11.1], [-10.8, -4.54, 11.01], [-10.8, -3.06, 13.2], [-4.32, -7.64, 13.2], [0.0, 0.0, 15.36], [-10.8, -4.58, 15.36], [-10.8, -3.06, 17.53], [-4.32, -7.64, 17.53], [-8.64, 6.11, 19.69], [-10.8, -4.58, 19.69], [-10.8, -3.06, 21.85], [-4.32, -7.64, 21.85], [-12.93, -6.02, 23.98], [-10.78, -4.49, 24.11], [-10.77, -2.77, 26.17], [-4.48, -7.72, 26.14], [-7.82, 4.6, 28.16], [-10.4, -3.36, 28.71], [-5.64, -7.88, 41.42], [-3.23, -7.52, 41.52], [-5.1, -10.17, 40.55], [-3.23, 1.63, 40.27], [-3.74, -8.25, 39.03], [-6.2, -8.68, 38.98], [-3.67, 1.01, 37.86], [-5.54, -10.79, 37.8], [-5.74, -8.03, 36.52], [-3.29, -7.61, 36.44], [-5.09, -10.16, 35.36], [-3.22, 1.64, 35.25], [-3.72, -8.23, 33.98], [-6.19, -8.67, 33.9], [-3.67, 1.01, 32.8], [-5.52, -10.77, 32.68], [-5.74, -8.05, 31.47], [-3.28, -7.55, 31.28], [-5.02, -9.98, 30.15], [-3.21, 1.69, 30.26], [-4.92, -0.75, 41.42], [-2.51, -0.39, 41.52], [-4.38, -3.04, 40.55], [-6.83, -3.46, 40.27], [-3.02, -1.12, 39.03], [-5.48, -1.55, 38.98], [-7.28, -4.08, 37.86], [-4.82, -3.66, 37.8], [-5.02, -0.9, 36.52], [-2.57, -0.48, 36.44], [-4.37, -3.03, 35.36], [-6.83, -3.45, 35.26], [-3.0, -1.1, 33.99], [-5.47, -1.53, 33.92], [-7.26, -4.09, 32.82], [-4.8, -3.65, 32.73], [-5.05, -0.9, 31.52], [-2.59, -0.52, 31.33], [-4.25, -2.86, 30.27], [-6.73, -3.45, 30.19], [-11.4, -3.8, 41.42], [-8.99, -3.45, 41.52], [-10.86, -6.1, 40.55], [-0.35, -0.4, 40.27], [-9.5, -4.17, 39.03], [-11.96, -4.6, 38.98], [-0.79, -1.03, 37.86], [-11.3, -6.72, 37.8], [-11.51, -3.95, 36.52], [-9.05, -3.54, 36.44], [-10.85, -6.08, 35.36], [-0.34, -0.39, 35.25], [-9.49, -4.15, 34.0], [-11.95, -4.58, 33.87], [-0.79, -1.03, 32.8], [-11.29, -6.72, 32.69], [-11.49, -3.95, 31.36], [-9.01, -3.57, 31.35], [-10.81, -6.04, 30.2], [-0.34, -0.23, 30.32], [-2.04, -2.79, 41.42], [-8.27, 3.68, 41.52], [-10.14, 1.03, 40.55], [-3.95, -5.5, 40.27], [-8.78, 2.96, 39.03], [-2.6, -3.58, 38.98], [-4.39, -6.12, 37.86], [-10.58, 0.41, 37.8], [-2.14, -2.93, 36.52], [-8.33, 3.59, 36.44], [-10.13, 1.05, 35.36], [-3.95, -5.5, 35.25], [-8.77, 2.96, 33.97], [-2.6, -3.58, 33.95], [-4.4, -6.11, 32.78], [-10.57, 0.42, 32.72], [-2.16, -2.97, 31.57], [-8.35, 3.58, 31.2], [-10.08, 1.18, 30.22], [-3.95, -5.27, 30.19], [-8.52, -5.84, 41.42], [-6.11, -5.48, 41.52], [-7.98, -8.14, 40.55], [-6.11, 3.67, 40.27], [-6.62, -6.21, 39.03], [-9.08, -6.64, 38.98], [-6.56, 3.05, 37.86], [-8.42, -8.76, 37.8], [-8.62, -5.99, 36.52], [-6.17, -5.57, 36.44], [-7.97, -8.12, 35.36], [-6.11, 3.68, 35.25], [-6.6, -6.2, 34.0], [-9.08, -6.63, 33.93], [-6.58, 3.04, 32.77], [-8.43, -8.74, 32.71], [-8.66, -6.05, 31.52], [-6.2, -5.6, 31.33], [-7.87, -8.07, 30.18], [-6.01, 3.7, 30.22], [-7.8, 1.29, 41.42], [-5.39, 1.65, 41.52], [-7.26, -1.01, 40.55], [-9.71, -1.42, 40.27], [-5.9, 0.92, 39.03], [-8.36, 0.49, 38.98], [-10.16, -2.05, 37.86], [-7.7, -1.63, 37.8], [-7.9, 1.14, 36.52], [-5.45, 1.56, 36.44], [-7.25, -0.99, 35.36], [-9.71, -1.42, 35.24], [-5.89, 0.94, 33.99], [-8.36, 0.5, 33.92], [-10.16, -2.05, 32.76], [-7.7, -1.62, 32.73], [-7.95, 1.08, 31.48], [-5.48, 1.54, 31.33], [-7.2, -1.02, 30.23], [-9.66, -1.43, 30.19]], "largest_force_eV_per_A": 0.037}, "notes_on_the_results": {"warnings": ["The Fermi level has reached r²SCAN's own conduction band, whose carriers hold it back, so the barriers are less sure. The edges are read just behind the relaxed atoms.", "A negative barrier's size isn't reliable, since the edges were corrected after the charge had settled, and the k-mesh misses the band's extremum. It means that there is little or no barrier, and that the other is about the gap.", "The joined cell has rearranged, moving an atom of Cd in CdSe by 1.7 Å, and another search could end elsewhere."]}, "run_times": ["structure search with the learned potential PET-MAD and D3 (230 atoms): 425 s on 16 vCPUs (AMD EPYC).", "r²SCAN+rVV10 potentials and edges of a bulk crystal in our DFT code (2 atoms): 6 s on 16 vCPUs (Intel Xeon).", "HSE06 band edges of a bulk crystal in our DFT code (2 atoms): 11 s on 16 vCPUs (Intel Xeon).", "r²SCAN+rVV10 relaxation of a slab in our DFT code, 3 runs (110 to 230 atoms): 114 to 997 s each on 16 vCPUs (AMD EPYC, Intel Xeon).", "r²SCAN+rVV10 single point of a slab in our DFT code (230 atoms): 529 s on 60 vCPUs (AMD EPYC).", "r²SCAN+rVV10 single point of a slab in our DFT code, 2 runs (110 to 120 atoms): 256 to 449 s each on 16 vCPUs (AMD EPYC)."]}